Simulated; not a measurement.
{"series": "Diffusion of S in place of Si, with one Si vacancy, along grain boundaries of NiSi (MnP type)", "what_changes": "the boundary", "about": "These values are gathered from the members' own records, and the series may have further members that aren't given here. A pair of members is compared in the methods that have both. The methods disagree on it if two put it in opposite orders, each by more than any stated margin, and it's otherwise too close to tell if one is within that margin. Signs are counted likewise. A percentage is null where the mean size is within the margin. Agreement between methods doesn't show that they're right.", "quantities": [{"quantity": "migration barrier in the easiest direction, in eV", "methods_and_checks": ["r²SCAN forms and saddles in the DFT code, from a learned potential's search, with the other methods as single points on those structures, scaled to their own lattices. They're at 0 K, with one defect in a small periodic cell. Each migration barrier counts from the lowest state in its own cell, so a boundary that binds the mover can have a higher one than the crystal and still carry more. A migration barrier leaves out the cost of forming the defect. Antisites weren't sought beside a guest, while one of the host's own defects stands for any small group that was found with that atom less or more. Too few measurements could be compared to pass or fail our migration barriers in conducting compounds. The mean error of r²SCAN was 1.56 eV for 3 loosely measured activation energies of guests in films of TiN (205% of their size, with all of ours too high). Such measurements disagree widely, and a film may have open gaps between its grains."], "members": [{"member": "(011) twin boundary", "r²SCAN": 1.45, "PBEsol": 1.38, "RPBE": 1.33}, {"member": "(101) twin boundary", "r²SCAN": 1.18, "PBEsol": 1.32, "RPBE": 1.04}, {"member": "(110) twin boundary", "r²SCAN": 1.91, "PBEsol": 1.84, "RPBE": 1.74}, {"member": "(111) twin boundary", "note": "At the boundary a lone Si vacancy's lowest route passes through antisites in r²SCAN. Those weren't sought systematically beside the guest, so the guest's barrier may be too high, and its values don't compare with that vacancy's.", "r²SCAN": 2.58, "PBEsol": 2.62, "RPBE": 2.36}], "agreement": {"margin": 0.05, "all methods": {"on_each_member's_sign": {"agree": 4, "disagree": 0}, "on_each_pair's_order": {"agree": 6, "disagree": 0}}, "PBEsol against r²SCAN": {"on_each_member's_sign": {"agree": 4, "disagree": 0}, "on_each_pair's_order": {"agree": 6, "disagree": 0}, "mean_difference": 0.01, "mean_absolute_difference_as_percent_of_the_mean_size": 4.5, "mean_absolute_difference_in_changes_between_members_as_percent_of_their_mean_size": 15.9}, "RPBE against r²SCAN": {"on_each_member's_sign": {"agree": 4, "disagree": 0}, "on_each_pair's_order": {"agree": 6, "disagree": 0}, "mean_difference": -0.162, "mean_absolute_difference_as_percent_of_the_mean_size": 9.1, "mean_absolute_difference_in_changes_between_members_as_percent_of_their_mean_size": 7.1}}}, {"quantity": "segregation energy of the lowest state, in eV (negative where it's bound)", "methods_and_checks": ["r²SCAN forms and saddles in the DFT code, from a learned potential's search, with the other methods as single points on those structures, scaled to their own lattices. They're at 0 K, with one defect in a small periodic cell. Each migration barrier counts from the lowest state in its own cell, so a boundary that binds the mover can have a higher one than the crystal and still carry more. A migration barrier leaves out the cost of forming the defect. Antisites weren't sought beside a guest, while one of the host's own defects stands for any small group that was found with that atom less or more. Too few measurements could be compared to pass or fail our migration barriers in conducting compounds. The mean error of r²SCAN was 1.56 eV for 3 loosely measured activation energies of guests in films of TiN (205% of their size, with all of ours too high). Such measurements disagree widely, and a film may have open gaps between its grains. "], "members": [{"member": "(011) twin boundary", "r²SCAN": -0.28, "PBEsol": -0.3, "RPBE": -0.24}, {"member": "(101) twin boundary", "r²SCAN": -0.19, "PBEsol": -0.11, "RPBE": -0.13}, {"member": "(110) twin boundary", "r²SCAN": -0.91, "PBEsol": -0.92, "RPBE": -0.82}, {"member": "(111) twin boundary", "note": "At the boundary a lone Si vacancy's lowest route passes through antisites in r²SCAN. Those weren't sought systematically beside the guest, so the guest's barrier may be too high, and its values don't compare with that vacancy's.", "r²SCAN": -1.14, "PBEsol": -1.15, "RPBE": -1.03}], "agreement": {"margin": 0.05, "all methods": {"on_each_member's_sign": {"agree": 4, "disagree": 0}, "on_each_pair's_order": {"agree": 6, "disagree": 0}}, "PBEsol against r²SCAN": {"on_each_member's_sign": {"agree": 4, "disagree": 0}, "on_each_pair's_order": {"agree": 6, "disagree": 0}, "mean_difference": 0.01, "mean_absolute_difference_as_percent_of_the_mean_size": 4.8, "mean_absolute_difference_in_changes_between_members_as_percent_of_their_mean_size": 8.6}, "RPBE against r²SCAN": {"on_each_member's_sign": {"agree": 4, "disagree": 0}, "on_each_pair's_order": {"agree": 6, "disagree": 0}, "mean_difference": 0.075, "mean_absolute_difference_as_percent_of_the_mean_size": 11.9, "mean_absolute_difference_in_changes_between_members_as_percent_of_their_mean_size": 6.9}}}, {"quantity": "migration barrier in the easiest direction less the perfect crystal's, in eV", "methods_and_checks": ["r²SCAN forms and saddles in the DFT code, from a learned potential's search, with the other methods as single points on those structures, scaled to their own lattices. They're at 0 K, with one defect in a small periodic cell. Each migration barrier counts from the lowest state in its own cell, so a boundary that binds the mover can have a higher one than the crystal and still carry more. A migration barrier leaves out the cost of forming the defect. Antisites weren't sought beside a guest, while one of the host's own defects stands for any small group that was found with that atom less or more. Too few measurements could be compared to pass or fail our migration barriers in conducting compounds. The mean error of r²SCAN was 1.56 eV for 3 loosely measured activation energies of guests in films of TiN (205% of their size, with all of ours too high). Such measurements disagree widely, and a film may have open gaps between its grains."], "members": [{"member": "(011) twin boundary", "r²SCAN": -0.02, "PBEsol": -0.18, "RPBE": -0.04}, {"member": "(101) twin boundary", "r²SCAN": -0.29, "PBEsol": -0.24, "RPBE": -0.32}, {"member": "(110) twin boundary", "r²SCAN": 0.44, "PBEsol": 0.28, "RPBE": 0.38}, {"member": "(111) twin boundary", "note": "At the boundary a lone Si vacancy's lowest route passes through antisites in r²SCAN. Those weren't sought systematically beside the guest, so the guest's barrier may be too high, and its values don't compare with that vacancy's.", "r²SCAN": 1.12, "PBEsol": 1.06, "RPBE": 0.99}], "agreement": {"margin": 0.05, "all methods": {"on_each_member's_sign": {"agree": 3, "disagree": 0, "too_close_to_tell": 1}, "on_each_pair's_order": {"agree": 6, "disagree": 0}}, "PBEsol against r²SCAN": {"on_each_member's_sign": {"agree": 3, "disagree": 0, "too_close_to_tell": 1}, "on_each_pair's_order": {"agree": 6, "disagree": 0}, "mean_difference": -0.0825, "mean_absolute_difference_as_percent_of_the_mean_size": 23.0, "mean_absolute_difference_in_changes_between_members_as_percent_of_their_mean_size": 15.6}, "RPBE against r²SCAN": {"on_each_member's_sign": {"agree": 3, "disagree": 0, "too_close_to_tell": 1}, "on_each_pair's_order": {"agree": 6, "disagree": 0}, "mean_difference": -0.06, "mean_absolute_difference_as_percent_of_the_mean_size": 12.8, "mean_absolute_difference_in_changes_between_members_as_percent_of_their_mean_size": 7.7}}}, {"quantity": "activation energy of that mover's dilute flux in the easiest direction less the perfect crystal's, in eV (with the segregation energy counted)", "methods_and_checks": ["r²SCAN forms and saddles in the DFT code, from a learned potential's search, with the other methods as single points on those structures, scaled to their own lattices. They're at 0 K, with one defect in a small periodic cell. Each migration barrier counts from the lowest state in its own cell, so a boundary that binds the mover can have a higher one than the crystal and still carry more. A migration barrier leaves out the cost of forming the defect. Antisites weren't sought beside a guest, while one of the host's own defects stands for any small group that was found with that atom less or more. Too few measurements could be compared to pass or fail our migration barriers in conducting compounds. The mean error of r²SCAN was 1.56 eV for 3 loosely measured activation energies of guests in films of TiN (205% of their size, with all of ours too high). Such measurements disagree widely, and a film may have open gaps between its grains. "], "members": [{"member": "(011) twin boundary", "r²SCAN": -0.3, "PBEsol": -0.48, "RPBE": -0.28}, {"member": "(101) twin boundary", "r²SCAN": -0.47, "PBEsol": -0.34, "RPBE": -0.45}, {"member": "(110) twin boundary", "r²SCAN": -0.47, "PBEsol": -0.64, "RPBE": -0.44}, {"member": "(111) twin boundary", "note": "At the boundary a lone Si vacancy's lowest route passes through antisites in r²SCAN. Those weren't sought systematically beside the guest, so the guest's barrier may be too high, and its values don't compare with that vacancy's.", "r²SCAN": -0.03, "PBEsol": -0.09, "RPBE": -0.04}], "agreement": {"margin": 0.05, "all methods": {"on_each_member's_sign": {"agree": 3, "disagree": 0, "too_close_to_tell": 1}, "on_each_pair's_order": {"agree": 4, "disagree": 1, "too_close_to_tell": 1}}, "PBEsol against r²SCAN": {"on_each_member's_sign": {"agree": 3, "disagree": 0, "too_close_to_tell": 1}, "on_each_pair's_order": {"agree": 4, "disagree": 1, "too_close_to_tell": 1}, "mean_difference": -0.07, "mean_absolute_difference_as_percent_of_the_mean_size": 42.5, "mean_absolute_difference_in_changes_between_members_as_percent_of_their_mean_size": 69.8}, "RPBE against r²SCAN": {"on_each_member's_sign": {"agree": 3, "disagree": 0, "too_close_to_tell": 1}, "on_each_pair's_order": {"agree": 5, "disagree": 0, "too_close_to_tell": 1}, "mean_difference": 0.015, "mean_absolute_difference_as_percent_of_the_mean_size": 6.3, "mean_absolute_difference_in_changes_between_members_as_percent_of_their_mean_size": 8.1}}}]}